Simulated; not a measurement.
{"series": "Adsorption of the methylaluminium chlorides on hydroxylated bixbyite Y₂O₃(111), with 3.1 bridging OH per nm², beyond DFT", "what_changes": "the number of Cl", "about": "These values are gathered from the members' own records, and the series may have further members that aren't given here. A pair of members is compared in the methods that have both. The methods disagree on it if two put it in opposite orders, each by more than any stated margin, and it's otherwise too close to tell if one is within that margin. Signs are counted likewise. A percentage is null where the mean size is within the margin. Agreement between methods doesn't show that they're right.", "quantities": [{"quantity": "adsorption energy, in eV", "methods_and_checks": ["Plane-wave PAW DFT, with one adsorbate in a periodic slab's cell. A learned potential proposed the poses, r²SCAN+rVV10 relaxed the best, and the other functionals took its lowest structure, which they relaxed again on metals and left as it was elsewhere, so another form may be lower in them. Each value is for the lowest structure found in which the adsorbate stays whole, counted from the clean slab and the free adsorbate, and is negative for binding. A member that reacted in every start, or in effect in its lowest structure, is missing. Reactions weren't searched for and no barrier was calculated, so a member with no remark on a lower product may be only metastable too. Members can also differ in their cell, as each one's coverage shows, and unlike surfaces in their slab's thickness and in how fully they're ended. The methods beyond DFT are single points on r²SCAN+rVV10's structures. The RPA takes the whole slab and PBEsol's orbitals, and rSE adds renormalised single excitations. A CCSD(T)-corrected value is RPA+rSE's on the slab, or failing that r²SCAN+rVV10's, plus CCSD(T)'s difference from it on a capped cluster."], "members": [{"member": "AlMe3", "note": "0.5 per nm²; Al bonded to the surface's O at 1.80 Å; counted from the monomer, though its vapour can be largely dimers; in r²SCAN+rVV10 its class is unchecked against measurements; in RPA+rSE its class is unchecked against measurements", "RPA+rSE": -2.64, "RPA": -2.46, "r²SCAN+rVV10": -2.79, "rev-vdW-DF2": -2.38, "RPBE-D3": -2.34, "HSE06-D3": -2.92, "ωB97M-V": -2.79}, {"member": "AlMe2Cl", "note": "0.5 per nm²; Al bonded to the surface's O at 1.77 Å; counted from the monomer, though its vapour can be largely dimers; in r²SCAN+rVV10 its class is unchecked against measurements; in RPA+rSE its class is unchecked against measurements", "RPA+rSE": -3.22, "RPA": -3.09, "r²SCAN+rVV10": -3.38, "rev-vdW-DF2": -2.97, "RPBE-D3": -2.89, "HSE06-D3": -3.55, "ωB97M-V": -3.42}, {"member": "AlCl3", "note": "0.5 per nm²; Al bonded to the surface's O at 1.73 Å, hydrogen-bonded; counted from the monomer, though its vapour can be largely dimers; in r²SCAN+rVV10 its class is unchecked against measurements; in RPA+rSE its class is unchecked against measurements", "RPA+rSE": -3.94, "RPA": -3.84, "r²SCAN+rVV10": -4.12, "rev-vdW-DF2": -3.69, "RPBE-D3": -3.57, "HSE06-D3": -4.35, "ωB97M-V": -4.16}], "agreement": {"margin": 0.05, "all methods": {"on_each_member's_sign": {"agree": 3, "disagree": 0}, "on_each_pair's_order": {"agree": 3, "disagree": 0}}, "RPA against RPA+rSE": {"on_each_member's_sign": {"agree": 3, "disagree": 0}, "on_each_pair's_order": {"agree": 3, "disagree": 0}, "mean_difference": 0.137, "mean_absolute_difference_as_percent_of_the_mean_size": 4.2, "mean_absolute_difference_in_changes_between_members_as_percent_of_their_mean_size": 6.2}, "r²SCAN+rVV10 against RPA+rSE": {"on_each_member's_sign": {"agree": 3, "disagree": 0}, "on_each_pair's_order": {"agree": 3, "disagree": 0}, "mean_difference": -0.163, "mean_absolute_difference_as_percent_of_the_mean_size": 5.0, "mean_absolute_difference_in_changes_between_members_as_percent_of_their_mean_size": 2.3}, "rev-vdW-DF2 against RPA+rSE": {"on_each_member's_sign": {"agree": 3, "disagree": 0}, "on_each_pair's_order": {"agree": 3, "disagree": 0}, "mean_difference": 0.253, "mean_absolute_difference_as_percent_of_the_mean_size": 7.8, "mean_absolute_difference_in_changes_between_members_as_percent_of_their_mean_size": 0.8}, "RPBE-D3 against RPA+rSE": {"on_each_member's_sign": {"agree": 3, "disagree": 0}, "on_each_pair's_order": {"agree": 3, "disagree": 0}, "mean_difference": 0.333, "mean_absolute_difference_as_percent_of_the_mean_size": 10.2, "mean_absolute_difference_in_changes_between_members_as_percent_of_their_mean_size": 5.4}, "HSE06-D3 against RPA+rSE": {"on_each_member's_sign": {"agree": 3, "disagree": 0}, "on_each_pair's_order": {"agree": 3, "disagree": 0}, "mean_difference": -0.34, "mean_absolute_difference_as_percent_of_the_mean_size": 10.4, "mean_absolute_difference_in_changes_between_members_as_percent_of_their_mean_size": 10.0}, "ωB97M-V against RPA+rSE": {"on_each_member's_sign": {"agree": 3, "disagree": 0}, "on_each_pair's_order": {"agree": 3, "disagree": 0}, "mean_difference": -0.19, "mean_absolute_difference_as_percent_of_the_mean_size": 5.8, "mean_absolute_difference_in_changes_between_members_as_percent_of_their_mean_size": 5.4}}}]}